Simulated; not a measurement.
{"material": "amorphous Si₆₄Sc₂₂La₁₄ oxynitride with 27% N", "family": "silicate, aluminate and oxynitride glasses", "design": {"Al": 0, "Mg": 0, "Sr": 0, "La": 14, "Y": 0, "Sc": 22, "Ta": 0, "Ti": 0, "nitrogen": 27}, "nominal_atomic_percent": {"Si": 24.58, "Sc": 8.45, "La": 5.38, "O": 44.96, "N": 16.63}, "method": "One small cell of this glass, which a learned potential quenched from the melt. r²SCAN in the DFT code relaxed the atoms without spin, in a cell whose volume the potential had set, and HSE06 was run on the result. A gap lies between a cell's highest filled and lowest empty levels at Γ, so tail and defect states count. The formation energy is from the elements' crystals and O₂ and N₂ molecules, with no correction. The quench is many orders of magnitude faster than any real melt's, and the glass has no hydrogen or pores, so a deposited film may be denser or lighter. This composition may crystallise, unmix or lose nitrogen when it is really melted.", "check_against_measurements": "None of these values has been checked against measurements.", "atoms_in_the_cell": {"La": 5, "N": 13, "O": 35, "Sc": 6, "Si": 19}, "shows_crystalline_order": false, "formation_energy_ev_per_atom": -2.649, "r2scan_gap_ev": 3.42, "hse06_gap_ev": 4.5, "relaxation": {"converged": true, "steps": 15, "energy_change_ev": -0.217, "largest_force_left_ev_per_angstrom": 0.039}, "structure_from_the_learned_potential": {"cubic_cell_side_angstrom": 10.12, "positions_angstrom": {"La": [[5.344, 5.427, 2.653], [1.131, 5.95, 7.214], [1.149, 2.224, 9.234], [6.535, 9.875, 6.229], [1.616, 6.987, 3.462]], "N": [[7.694, 4.214, 5.871], [3.774, 0.552, 1.419], [8.268, 8.82, 8.124], [2.57, 4.452, 5.895], [4.347, 4.918, 9.713], [1.377, 10.057, 0.052], [6.177, 9.638, 0.418], [4.339, 6.412, 6.88], [5.104, 2.236, 9.897], [0.502, 3.613, 7.254], [5.083, 3.715, 7.236], [9.524, 8.304, 3.455], [7.597, 6.136, 3.739]], "O": [[5.334, 7.361, 1.163], [7.299, 2.712, 3.244], [2.285, 1.676, 6.855], [6.567, 7.19, 9.067], [4.863, 2.678, 2.618], [2.287, 7.601, 5.728], [5.895, 2.072, 5.226], [4.343, 7.27, 4.096], [5.862, 0.243, 3.513], [9.039, 9.733, 5.851], [9.354, 0.948, 3.71], [0.845, 9.254, 7.702], [2.998, 5.546, 1.918], [9.784, 5.988, 2.211], [1.541, 4.877, 9.797], [9.318, 3.634, 9.677], [6.937, 3.882, 8.979], [2.977, 8.204, 8.754], [7.564, 4.481, 1.324], [6.485, 0.946, 8.078], [8.875, 5.999, 8.388], [4.326, 9.089, 6.09], [9.368, 1.286, 7.9], [0.665, 7.366, 9.596], [7.627, 1.8, 0.331], [2.574, 8.653, 2.211], [1.468, 1.091, 2.44], [1.267, 9.755, 4.753], [9.714, 5.999, 5.456], [7.353, 6.933, 6.437], [2.852, 3.086, 0.915], [1.091, 2.582, 4.66], [5.149, 4.569, 4.944], [10.058, 3.177, 2.4], [7.952, 7.48, 1.246]], "Sc": [[8.564, 4.186, 3.117], [8.705, 3.34, 7.568], [4.774, 9.143, 2.202], [4.468, 6.881, 8.926], [9.819, 5.731, 0.141], [2.374, 9.824, 6.312]], "Si": [[6.004, 1.851, 3.55], [3.94, 7.527, 5.665], [5.266, 3.67, 8.937], [9.389, 9.833, 7.496], [4.163, 2.114, 1.195], [0.453, 1.964, 3.302], [2.917, 4.711, 0.531], [8.64, 7.113, 2.743], [7.83, 3.394, 0.179], [7.887, 7.234, 7.983], [1.641, 3.045, 6.13], [6.131, 3.582, 5.867], [1.486, 8.696, 9.229], [6.656, 8.061, 0.408], [9.819, 9.645, 4.369], [2.201, 10.106, 1.518], [4.116, 4.824, 6.307], [6.365, 0.978, 9.704], [8.092, 5.862, 5.393]]}}, "structure_relaxed_by_dft": {"cubic_cell_side_angstrom": 10.12, "positions_angstrom": {"La": [[5.331, 5.511, 2.655], [1.138, 5.938, 7.218], [1.168, 2.204, 9.225], [6.502, 9.877, 6.22], [1.541, 7.086, 3.432]], "N": [[7.759, 4.201, 5.807], [3.724, 0.641, 1.59], [8.204, 8.83, 8.19], [2.618, 4.398, 6.013], [4.285, 4.894, 9.612], [1.541, 10.065, 10.046], [6.079, 9.645, 0.344], [4.408, 6.408, 6.824], [5.044, 2.208, 9.853], [0.482, 3.547, 7.165], [5.151, 3.692, 7.196], [9.464, 8.403, 3.432], [7.578, 6.189, 3.768]], "O": [[5.275, 7.381, 1.143], [7.413, 2.678, 3.213], [2.304, 1.611, 6.961], [6.549, 7.144, 9.087], [4.993, 2.73, 2.557], [2.293, 7.536, 5.696], [5.96, 2.072, 5.175], [4.365, 7.321, 4.071], [5.928, 0.251, 3.454], [8.991, 9.674, 5.882], [9.422, 1.079, 3.919], [0.788, 9.117, 7.691], [3.002, 5.599, 1.869], [9.719, 6.064, 2.211], [1.523, 4.892, 9.782], [9.307, 3.594, 9.676], [6.914, 3.885, 8.997], [2.83, 7.937, 8.714], [7.592, 4.502, 1.317], [6.502, 0.999, 8.038], [8.895, 6.023, 8.426], [4.284, 9.075, 6.118], [9.395, 1.221, 7.906], [0.543, 7.439, 9.819], [7.568, 1.802, 0.325], [2.543, 8.674, 2.155], [1.225, 1.047, 2.27], [1.254, 9.686, 4.773], [9.725, 6.067, 5.448], [7.362, 6.931, 6.475], [2.866, 3.123, 0.946], [1.457, 2.405, 4.637], [5.17, 4.572, 4.921], [0.079, 3.346, 2.65], [7.862, 7.558, 1.288]], "Sc": [[8.558, 4.233, 3.137], [8.742, 3.234, 7.529], [4.743, 9.189, 2.209], [4.466, 6.835, 8.86], [9.814, 5.73, 0.173], [2.323, 9.771, 6.356]], "Si": [[6.096, 1.858, 3.496], [3.934, 7.524, 5.637], [5.262, 3.647, 8.901], [9.36, 9.774, 7.518], [4.179, 2.159, 1.209], [0.539, 1.994, 3.368], [2.901, 4.728, 0.515], [8.581, 7.188, 2.749], [7.813, 3.393, 0.172], [7.879, 7.225, 8.023], [1.725, 2.966, 6.145], [6.185, 3.587, 5.814], [1.444, 8.627, 9.242], [6.594, 8.076, 0.396], [9.787, 9.691, 4.412], [2.179, 0.005, 1.484], [4.174, 4.807, 6.304], [6.33, 0.986, 9.664], [8.106, 5.888, 5.405]]}}, "run_times": ["a learned potential's quench at 7 K/ps in LAMMPS, 4 melts to a run, 4 runs (401 atoms): 4,277 to 4,994 s each on 4 vCPUs (AMD EPYC, Intel Xeon).", "a learned potential's quench of 6 small cells in LAMMPS (78 atoms): 323 s on 4 vCPUs (AMD EPYC).", "r²SCAN relaxation, 6 runs (78 to 81 atoms): 35 to 72 s each on 16 vCPUs (AMD EPYC, Intel Xeon).", "r²SCAN single point, 6 runs (78 to 81 atoms): 5 to 10 s each on 16 vCPUs (AMD EPYC).", "HSE06 single point, 6 runs (78 to 81 atoms): 11 to 25 s each on 16 vCPUs (AMD EPYC)."]}